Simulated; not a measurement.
{"reaction": "Mo(CH2CHCH2)Cp(CO)2 + SiH4 → Mo(SiH3)Cp(CO)2 + CH3CHCH2", "what": "Silylation in the gas: the SiH3 of SiH4 takes the place of CH2CHCH2 on Mo, and that leaves with its H.", "abbreviations": {"Cp": "cyclopentadienyl, C5H5", "CH2CHCH2": "allyl"}, "about": "One reaction of two uncharged molecules in the gas. The first is a precursor for atomic layer or chemical vapour deposition, a fragment of one or the product of its earlier exchanges, and the other a co-reactant, etchant, by-product or radical that it may meet. Such reactions run where doses overlap, and are only analogues of those on a surface. The reaction was listed by rule, so the same pair may react faster in another way, and its molecules may never have been made. Each is taken as a monomer, though some, such as BH3 and many of Al's, dimerise. Formulas show which atoms are joined, and no multiple bonds.", "method": {"program": "PySCF 2.15.1, in Gaussian basis sets with density fitting. Elements beyond Kr have scalar-relativistic core potentials, and lighter ones no relativity.", "search": "The learned potential OrbMol-v2 searched each molecule's shapes, conformers and spins. It sought the path from random guesses with the bonds half made, and by drawing the free molecules together, and followed each saddle down on both sides. Isomers of one complex are taken to interconvert freely.", "structures": "The lowest few forms of each molecule and the lowest path's saddles were relaxed in ωB97X-D3(BJ), in def2-TZVP with def2-SVP on C and H. So were that path's intermediates, and the reactants' complex and the deepest one where the potential binds them by over 34 kJ/mol, in one whole spin. That functional also gave the harmonic vibrations (by finite differences), the dipoles, the Mayer bond orders and the Hirshfeld charges, whose free atoms are spherical, spin-restricted Hartree–Fock ones.", "energies": "Single points on those structures in def2-TZVPD, with no counterpoise correction. ωB97M-V is the main method, and each molecule has the spin that is lowest in it. Open shells are unrestricted, and so is a singlet saddle, pair's complex or molecule with a partly filled d shell, where ωB97X-D3(BJ) finds that lower. Those states were tested for stability only in that functional, from which the others start. The d⁰ molecules of Cr, Ru and Os were tested too, unless a doubt says otherwise, but are taken as open shells only where all four functionals prefer that by 8 kJ/mol or more, since exact exchange favours it. Other singlet molecules are restricted and untested. r²SCAN has no exact exchange, and usually puts barriers too low. Spin–orbit coupling is left out, but for the levels of free O, OH and halogen atoms, which are from separate first-order PBE0 runs in our DFT code.", "thermal_terms": "Ideal gases at 1 bar, of rigid rotors with unscaled harmonic vibrations, each in one conformer. The entropy of modes under about 100 cm⁻¹ is damped by Grimme's formula. All the methods share these terms.", "rates": "Transition-state theory from the free reactants over each saddle, with Eckart's tunnelling. That is in series with their meeting, as hard spheres 5 Å across, and with the products' parting, by detailed balance with such a meeting (or for a single product, with its falling apart at kT/h). They're forward rates, in the limit of high pressure, with any complex in a steady state. An error of 10 kJ/mol changes one eightfold at 300 °C. The shared entropies' error can be tenfold too, and isn't in the spread."}, "known_errors": ["Against measurements on small molecules, ωB97M-V missed three of our five marks. Its reaction enthalpies are off by 7 kJ/mol on average (8%) in 27 cases with no transition metal, which passed, and by 20 (24%) in 14 with one, which missed. Its 16 rates of abstraction are off threefold on average, which passed. Its 12 other rates are off twentyfold, and their changes between like cases by 106%, which missed. The worst are its only two of transition metals: Ti(NMe2)4 with NH3 is ten million times too slow, for no known reason, and Fe(CO)4 with H2, which changes spin, 20,000 times too fast. Its 20 activation energies are off by 7 kJ/mol (42%), which missed. In that order CCSD(T), which lacks that Ti case, is off by 6%, 16%, elevenfold, eightfold and 21%. Four more cases have no calculated rate. Nearly all the rates are of silanes and germanes, and none is of Mo, W, Ru, Rh or Ir, nor of an exchange between centres, a silylation, an addition to an oxo or a transfer of O.", "In 47 random cases with a rate, most of them small, a separate search from other random starts gave one over ten times higher in 1 (2%), by 300,000 times, and over ten times lower in 2.", "DFT refines only the potential's lowest saddle for a stage, unless that fails. "], "molecules": {"Mo(CH2CHCH2)Cp(CO)2": {"spin": "singlet", "reacting_bonds": ["Mo–C 2.20 Å, order 0.59; summed over that group's 3 donor atoms, 1.98"], "charges_e": ["Mo +0.38"], "dipole_D": 3.95, "symmetry_number": 1}, "SiH4": {"spin": "singlet", "reacting_bonds": ["H–Si 1.48 Å, order 0.96"], "dipole_D": 0.0, "symmetry_number": 12}, "Mo(SiH3)Cp(CO)2": {"spin": "singlet", "reacting_bonds": ["Mo–Si 2.31 Å, order 1.09"], "charges_e": ["Mo +0.25"], "dipole_D": 3.51, "symmetry_number": 1}, "CH3CHCH2": {"spin": "singlet", "reacting_bonds": ["H–C 1.10 Å, order 0.96"], "dipole_D": 0.39, "symmetry_number": 1}}, "reaction_enthalpy_at_298_K_kJ_mol": {"ωB97M-V": 39.2, "PW6B95-D3(BJ)": 38.3, "PBE0-D3(BJ)": 39.3, "r²SCAN-D4": 47.1, "range": "8.8 kJ/mol, 21% of their mean size", "signs": "agree"}, "of_which_zero_point_kJ_mol": 3.4, "reaction_entropy_at_298_K_J_mol_K": 52.5, "ωB97M-V_reaction_free_energy_at_1_bar_kJ_mol": {"100 °C": 19.6, "200 °C": 14.4, "300 °C": 9.2, "400 °C": 4.0}, "paths": [{"whole_spin": "singlet", "tries": 184, "path": "The lowest found. A lower one may exist.", "stages": [{"imaginary_mode_cm-1": "726i", "enthalpy_over_the_free_reactants_at_298_K_kJ_mol": {"ωB97M-V": 117.1, "PW6B95-D3(BJ)": 115.2, "PBE0-D3(BJ)": 102.6, "r²SCAN-D4": 106.7, "range": "14.5 kJ/mol, 13% of their mean size", "signs": "agree"}, "of_which_zero_point_kJ_mol": 0.7, "entropy_at_298_K_J_mol_K": -131.6, "parting": ["Mo–C 2.38 Å, order 0.72; summed over that group's 3 donor atoms, 0.75", "H–Si 1.79 Å, order 0.35"], "forming": ["Mo–Si 2.58 Å, order 0.64", "H–C 1.58 Å, order 0.23"], "other_bonds_between_the_two": ["Mo–H 1.70 Å, order 0.40", "C–Si 2.62 Å, order 0.15"], "charge_on_the_first_reactants_atoms_e": 0.09, "structure_Å": "Mo 0.00 0.00 0.00; C 3.13 -2.43 1.70; H 2.53 -3.33 1.84; H 4.20 -2.56 1.55; C 2.58 -1.21 1.71; H 3.22 -0.34 1.56; C 1.12 -0.94 1.88; H 0.61 -1.83 2.29; H 0.94 -0.11 2.58; C -1.91 -0.14 1.39; H -1.86 -0.54 2.40; C -2.16 -0.89 0.21; H -2.37 -1.96 0.16; C -2.12 0.01 -0.90; H -2.29 -0.25 -1.94; C -1.84 1.32 -0.39; H -1.77 2.23 -0.98; C -1.71 1.22 1.03; H -1.50 2.04 1.71; C 0.84 0.33 -1.73; O 1.29 0.57 -2.77; C 1.41 1.31 0.42; O 2.21 2.10 0.68; Si 0.68 -2.21 -1.14; H 0.59 -1.52 0.50; H 0.66 -3.47 -0.33; H 2.01 -2.19 -1.81; H -0.37 -2.41 -2.17"}], "lowest_complexes_found": [{"what": "the products' complex", "enthalpy_over_the_free_reactants_at_298_K_kJ_mol": {"ωB97M-V": -12.7, "PW6B95-D3(BJ)": -13.5, "PBE0-D3(BJ)": -23.3, "r²SCAN-D4": -12.2, "range": "11.1 kJ/mol, 72% of their mean size", "signs": "agree"}, "entropy_at_298_K_J_mol_K": -148.0, "parting": ["Mo–C 2.29 Å, order 0.72; summed over that group's 3 donor atoms, 1.28", "H–Si 2.70 Å, order 0.00"], "forming": ["Mo–Si 2.53 Å, order 0.75", "H–C 1.10 Å, order 0.96"], "other_bonds_between_the_two": ["C–Si 2.72 Å, order 0.16", "C–Si 2.51 Å, order 0.19"], "charge_on_the_first_reactants_atoms_e": 0.1}]}], "rates": {"°C": [100, 200, 300, 400], "log10_rate_constant_cm3_per_molecule_and_s": {"ωB97M-V": [-29.6, -26.1, -23.7, -22.0], "PW6B95-D3(BJ)": [-29.3, -25.8, -23.5, -21.9], "PBE0-D3(BJ)": [-27.6, -24.4, -22.4, -20.9], "r²SCAN-D4": [-28.1, -24.9, -22.8, -21.2], "range": [2.0, 1.7, 1.3, 1.1]}, "ωB97M-V_log10_chance_per_collision": [-20.2, -16.7, -14.4, -12.8], "ωB97M-V_limited_at_300_°C_by": "a saddle", "ωB97M-V_tunnelling_factor_at_the_highest_saddle": [1.4, 1.2, 1.2, 1.1]}, "doubts": ["Some of these results are doubtful; see the notes after them."], "notes_on_the_results": {"doubts": ["On the potential the singlet saddle's descent towards the reactants stops in a strained form, about 103 kJ/mol over them. The way between the two wasn't sought, so the barrier may be higher.", "In the product an atom bridges the metal and a Si (Si–H 1.66 Å, order 0.56), which its formula doesn't show."]}, "run_times": ["search over shapes, conformers and spins, with the learned potential OrbMol-v2, 4 runs (5 to 23 atoms): 13 to 291 s each on 4 vCPUs (AMD EPYC, Intel Xeon).", "ωB97X-D3(BJ) relaxations and vibrations, and single points in four functionals, in PySCF, 2 runs (19 to 23 atoms): 2,942 to 4,451 s each on 8 vCPUs (AMD EPYC, Intel Xeon).", "ωB97X-D3(BJ) relaxations and vibrations, and single points in four functionals, in PySCF, 2 runs (5 to 9 atoms): 24 to 117 s each on 4 vCPUs (AMD EPYC).", "search for a reaction's path, with the learned potential OrbMol-v2, 2 runs (28 atoms): 1,395 to 1,913 s each on 16 vCPUs (AMD EPYC, Intel Xeon).", "ωB97X-D3(BJ) saddle search and vibrations, and single points in four functionals, in PySCF (28 atoms): 5,094 s on 16 vCPUs (AMD EPYC).", "ωB97X-D3(BJ) relaxation of a complex, its vibrations, and single points in four functionals, in PySCF (28 atoms): 4,659 s on 16 vCPUs (AMD EPYC)."]}